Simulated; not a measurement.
{"formula": "Ba2Mg12Si7", "space_group": "P-6", "property": "effective masses", "method": {"name": "r²SCAN without spin–orbit coupling or phonons, as the bare bands' conductivity masses, averaged over each edge's carriers at 300 K", "program": "The DFT code and BoltzTraP2 26.3.1", "known_error": "Our tests don't cover masses that fail their checks, or that are from a gap under 0.1 eV."}, "notes": ["Carrier masses, by BoltzTraP2 on the DFT code's bands in r²SCAN without spin–orbit coupling, whose gap is 0.07 eV. They are averaged over the carriers in all of a band edge's valleys at 300 K, with one relaxation time. The figures in these notes are only a guide, and aren't given as values."], "caution": "Some of these results are doubtful; see the notes after them.", "structure": {"cell": {"a": 11.01, "c": 4.378}, "sites": [["Ba", "1a", 0, 0, 0], ["Ba", "1d", "1/3", "2/3", 0.5], ["Mg", "3j", 0.0935, 0.3891, 0], ["Mg", "3j", 0.3913, 0.2141, 0], ["Mg", "3k", 0.0506, 0.7616, 0.5], ["Mg", "3k", 0.5436, 0.1187, 0.5], ["Si", "1e", "2/3", "1/3", 0], ["Si", "3j", 0.0771, 0.6318, 0], ["Si", "3k", 0.2615, 0.0414, 0.5]], "relaxed_in": "r²SCAN", "starting_structure": "a guess, made by putting other elements into another crystal's structure, and relaxing or resizing it with learned potentials"}, "values": {"electron_mass_mₑ": null, "hole_mass_mₑ": null}, "ground_state": {"method": "r²SCAN", "program": "dft", "energy_above_hull_meV_per_atom": 4, "magnetic_order": "none"}, "notes_on_the_results": {"notes": ["Electrons, whose edge lies at H: 1.25 mₑ in the ab plane and 0.39 along c, with a harmonic mean of 0.73. Their density-of-states mass, with all bands and valleys, is 1.96 mₑ. At the edge's own wavevector, the next band lies 0.84 eV higher. Among the states within 0.1 eV of the edge, that vertical distance falls to zero.", "Holes, whose edge lies at Γ: 0.77 mₑ in the ab plane and 0.13 along c, with a harmonic mean of 0.30. Their density-of-states mass, with all bands and valleys, is 0.41 mₑ. At the edge's own wavevector, the next band lies 0.23 eV lower. Among the states within 0.1 eV of the edge, that vertical distance falls to about 0.13 eV.", "With a gap under 0.1 eV the masses are unsure, since a slight error in the levels could close it, or change a light mass greatly.", "The remaining notes are on the crystal's structure and ground state.", "Learned potentials relaxed some other structures of this formula and put them higher, and DFT didn't calculate them, so one may still be lower.", "In r²SCAN, a gap as narrow as this crystal's is often half the real one, or less."]}, "run_times": {"this_property": ["r²SCAN single point with band energies, 6 runs (21 atoms, 63 k-points): from 12 s (bands at 24 k-points) to 47 s (bands at 320 k-points) on 16 vCPUs (AMD EPYC), summing to 3.3 min.", "BoltzTraP2, band interpolation and Boltzmann transport (21 atoms, 6 bands, 584 irreducible k-points): 15 s on 4 vCPUs (Intel Xeon).", "Together these used 54 vCPU-minutes."]}}